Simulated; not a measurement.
{"material": "F-43m GaSb(110) on Pnma Ca₂SiO₄(100)", "family": "junctions of semiconductors and insulators", "design": {"substrate": "Ca2SiO4", "film": "GaSb", "fit": 1}, "method": "One abrupt interface between two stoichiometric slabs in vacuum, at 0 K, with the film strained to the substrate. Indices are on the axes of each space group's standard setting. Each crystal was relaxed beforehand in r²SCAN+rVV10 in VASP. The learned potential PET-MAD ranked its faces and endings, and with D3 chose the arrangement, and but for magnetic metals and some other magnets set the film's thinning and inner displacements and each slab's far face, which DFT holds as they are. r²SCAN+rVV10 in our DFT code (PAW, 480 eV, dipole correction) relaxed up to 6 Å on each side of the interface, and the same atoms of each slab alone, for up to three pairs of endings. The values are those of the pair with the highest work of separation less the cost of its two cuts, which is the potential's less what the bare slabs gain in DFT. Band edges are those of the unstrained bulk crystals in HSE06, plus any spin–orbit shift from r²SCAN in VASP, lined up by the atoms' potentials in each slab's middle, and followed to the interface along any field there.", "check_against_measurements": {"summary": "The valence offsets were compared with published measurements on 103 pairs, whatever face was measured, and the conduction offsets on 40, many of them derived from measured gaps. They were 0.91 and 0.93 eV off (root mean square). Half of the valence offsets were within 0.38 eV, but 19 missed by over 1 eV, and the worst by 3.9 eV. Sorted afterwards, those with a face that is said to be made neutral by a partly filled plane, or with a warning of a field, did no better than predicting no change, and those with a gap of over 6 eV were about 1.2 eV off. The work and the dipole are unchecked. About a fifth of the library was added after this comparison: most of its magnets, ordered alloys and semimetals, every crystal of over 24 atoms, and those with Pr, Nd or a noble gas.", "properties": {"valence offset": {"bar": "missed, with a mean error in a change of 0.92 eV, against a bar of 0.35 and 1.76 for predicting no change", "least_change_taken_as_resolved": "0.95 eV"}, "conduction offset": {"bar": "missed, with a mean error in a change of 0.70 eV, against a bar of 0.35 and 1.42 for predicting no change", "least_change_taken_as_resolved": "0.95 eV"}}}, "known_limit": "Our DFT code often warns that a k-mesh, which is shifted off Γ, lacks the crystal's symmetry. For 107 bulk crystals with that warning, the HSE06 gaps were within 0.1 eV of VASP's. Its effect on the slabs is untested.", "warnings": ["Only those faces of Ca₂SiO₄ that have small cells were tried, so it may have one of lower energy.", "Nothing tests how far the two crystals would react in time, or whether this interface could be grown. Other faces, endings or oxygen contents can give very different values."], "substrate": {"formula": "Ca2SiO4", "space_group": "Pnma", "lattice_lengths_A": [11.174, 6.745, 5.072], "face": "(100)", "cells_in_the_ending": 1, "outer_planes_before_relaxing": "Ca, O₂ at 0.6 Å, SiO at 1.4 Å, O at 2.0 Å", "on_the_relaxed_bare_face": "each element's outermost atom lies at a depth of 0.0 Å for Ca, 0.3 Å for O and 1.0 Å for Si", "hse06_gap_eV": 5.93, "r2scan_rvv10_gap_without_spin_orbit_coupling_eV": 4.7, "spin_orbit_coupling_included": false, "bare_ionisation_energy_eV": 5.47, "bare_electron_affinity_eV": -0.46}, "film": {"formula": "GaSb", "space_group": "F-43m", "lattice_lengths_A": [6.11, 6.11, 6.11], "face": "(110)", "cells_in_the_ending": 1, "outer_planes_before_relaxing": "GaSb, GaSb at 2.2 Å", "on_the_relaxed_bare_face": "each element's outermost atom lies at a depth of 0.0 Å for Sb and 0.8 Å for Ga", "note": "The lattice lengths are the unstrained crystal's, and the bare levels the strained film's.", "hse06_gap_eV": 0.61, "r2scan_rvv10_gap_without_spin_orbit_coupling_eV": 0.49, "spin_orbit_coupling_included": true, "bare_ionisation_energy_eV": 4.52, "bare_electron_affinity_eV": 3.91}, "fit": "4 cells of GaSb(110) on 3 of Ca₂SiO₄(100), with [1-10] along [01-1], in 102.6 Å² and 256 atoms; the film is strained by +1.7% and −4.4% in the plane and +0.8% along its normal", "values": {"valence_offset_eV": 2.51, "conduction_offset_eV": -2.8, "work_of_separation_J_per_m2": 0.4, "shortest_distance_across_A": 1.95, "interface_dipole_eV": 1.56, "alignment": "straddling (type I), with the lower conduction edge in GaSb and the higher valence edge in GaSb"}, "standard_errors": {}, "definitions": {"valence_offset_eV": "The film's valence edge less the substrate's.", "conduction_offset_eV": "The film's conduction edge less the substrate's.", "work_of_separation_J_per_m2": "The energy to part the interface into two relaxed slabs, with the film still strained.", "shortest_distance_across_A": "The shortest distance between an atom of the substrate and one of the film.", "interface_dipole_eV": "How far joining raises the film's levels against the substrate's, from where a common vacuum level puts them."}, "search": ["the learned potential PET-MAD, with D3's dispersion, relaxed 32 placings, and has a work of separation of 0.42 J/m² for this one", "Ca₂SiO₄ ends, before relaxing and in one cell of its face, in Ca, O₂ at 0.6 Å, SiO at 1.4 Å, O at 2.0 Å", "GaSb ends, before relaxing and in one cell of its face, in GaSb, GaSb at 2.2 Å"], "other_endings": [], "bonding": "shortest distance across 1.95 Å (Ga–O, the film's atom first); contacts within 1.17 times their covalent radii and 0.7 Å of both atoms' shortest: Ga–O 1.0 per nm² at 1.95 Å, Sb–Ca 3.9 per nm² at 3.15–3.31 Å, Ga–Ca 1.0 per nm² at 3.46 Å", "structure": {"cell_A": [[5.072, 6.745, 0.0], [-10.145, 6.745, 0.0], [0.0, 0.0, 60.48]], "symbols": "Ca O O Si O O Ca Ca O O Si O O Ca Ca O O Si O O Ca Ca O O Si O O Ca Ca O O Si O O Ca Ca O O Si O O Ca Ca O O Si O O Ca Ca O O Si O O Ca Ca O O Si O O Ca Ca O O Si O O Ca Ca O O Si O O Ca Ca O O Si O O Ca Ca O O Si O O Ca Ca O O Si O O Ca Ca O O Si O O Ca Ca O O Si O O Ca Ca O O Si O O Ca Ca O O Si O O Ca Ca O O Si O O Ca Ca O O Si O O Ca Ca O O Si O O Ca Ca O O Si O O Ca Ca O O Si O O Ca Ca O O Si O O Ca Ga Sb Ga Sb Ga Sb Ga Sb Ga Sb Ga Sb Ga Sb Ga Sb Ga Sb Ga Sb Ga Sb Ga Sb Ga Sb Ga Sb Ga Sb Ga Sb Ga Sb Ga Sb Ga Sb Ga Sb Ga Sb Ga Sb Ga Sb Ga Sb Ga Sb Ga Sb Ga Sb Ga Sb Ga Sb Ga Sb Ga Sb Ga Sb Ga Sb Ga Sb Ga Sb Ga Sb Ga Sb Ga Sb Ga Sb Ga Sb Ga Sb Ga Sb Ga Sb Ga Sb", "substrate_atoms": 168, "positions_from_the_learned_potential_A": [[-2.78, 11.81, 7.47], [-3.54, 7.06, 7.83], [-3.54, 9.81, 7.83], [-2.96, 8.43, 8.53], [-1.37, 8.43, 8.73], [-6.55, 5.06, 9.17], [-5.13, 10.06, 9.6], [-5.13, 6.8, 9.6], [-3.66, 8.43, 10.05], [-3.8, 11.8, 10.56], [-7.25, 5.06, 10.69], [-6.6, 6.36, 11.42], [-1.53, 10.5, 11.42], [-2.5, 8.43, 11.99], [-5.02, 11.8, 12.69], [-4.04, 7.12, 13.32], [-4.04, 9.75, 13.32], [-4.71, 8.43, 14.06], [-1.26, 8.43, 14.1], [-6.1, 5.06, 14.7], [-2.54, 10.12, 15.14], [-2.54, 6.75, 15.14], [-4.05, 8.43, 15.58], [-3.81, 11.8, 16.18], [-5.44, 5.06, 16.22], [-6.1, 6.37, 16.96], [-1.03, 10.49, 16.96], [-0.05, 8.43, 17.59], [-2.59, 11.8, 18.28], [-3.56, 7.12, 18.91], [-3.56, 9.75, 18.91], [-2.9, 8.43, 19.65], [-1.28, 8.43, 19.69], [-6.58, 5.06, 20.29], [-5.07, 10.12, 20.73], [-5.07, 6.75, 20.73], [-3.56, 8.43, 21.17], [-3.8, 11.8, 21.77], [-7.24, 5.06, 21.81], [-6.58, 6.37, 22.55], [-1.51, 10.49, 22.55], [-2.48, 8.43, 23.18], [-5.03, 11.78, 23.9], [-4.09, 7.17, 24.47], [-4.07, 9.76, 24.46], [-4.75, 8.47, 25.2], [-1.23, 8.44, 25.26], [-6.25, 5.1, 25.77], [-2.55, 10.15, 26.29], [-2.57, 6.79, 26.3], [-4.09, 8.5, 26.74], [-3.81, 11.76, 27.3], [-5.46, 5.08, 27.23], [-6.05, 6.41, 28.0], [-0.86, 10.39, 27.89], [-0.04, 8.43, 28.47], [2.29, 5.06, 7.47], [-8.62, 7.06, 7.83], [1.53, 3.06, 7.83], [-8.04, 8.43, 8.53], [-6.44, 8.43, 8.73], [3.59, 5.06, 9.17], [-0.06, 3.32, 9.6], [-0.06, 0.05, 9.6], [-8.74, 8.43, 10.05], [1.28, 5.06, 10.56], [2.89, 5.06, 10.69], [3.54, 6.36, 11.42], [-6.6, 10.5, 11.42], [-7.57, 8.43, 11.99], [0.05, 5.06, 12.69], [-9.12, 7.12, 13.32], [1.03, 3.0, 13.32], [0.37, 1.69, 14.06], [-6.33, 8.43, 14.1], [-6.1, 11.8, 14.7], [-7.61, 10.12, 15.14], [-7.61, 6.75, 15.14], [1.03, 1.69, 15.58], [1.26, 5.06, 16.18], [-5.44, 11.8, 16.22], [4.04, 6.37, 16.96], [-6.1, 10.49, 16.96], [-5.13, 8.43, 17.59], [2.48, 5.06, 18.28], [-8.64, 7.12, 18.91], [1.51, 3.0, 18.91], [-7.97, 8.43, 19.65], [-6.35, 8.43, 19.69], [3.56, 5.06, 20.29], [-0.0, 3.37, 20.73], [0.0, 0.0, 20.73], [-8.63, 8.43, 21.17], [1.28, 5.06, 21.77], [2.9, 5.06, 21.81], [3.56, 6.37, 22.55], [-6.58, 10.49, 22.55], [-7.56, 8.43, 23.18], [0.04, 5.08, 23.85], [-9.15, 7.1, 24.47], [1.0, 2.98, 24.43], [0.35, 1.67, 25.17], [-6.37, 8.47, 25.31], [-6.11, 11.61, 26.03], [2.4, 3.41, 26.25], [-7.69, 6.71, 26.34], [1.02, 1.71, 26.7], [1.18, 5.08, 27.13], [-5.39, 11.85, 27.5], [4.15, 6.53, 27.97], [-5.92, 10.65, 28.62], [-5.25, 8.34, 28.54], [-2.78, 5.06, 7.47], [1.53, 7.06, 7.83], [-3.54, 3.06, 7.83], [2.11, 8.43, 8.53], [-1.37, 1.69, 8.73], [-1.48, 5.06, 9.17], [-0.06, 10.06, 9.6], [-0.06, 6.8, 9.6], [1.41, 8.43, 10.05], [-3.8, 5.06, 10.56], [-2.18, 5.06, 10.69], [-1.53, 6.36, 11.42], [-1.53, 3.75, 11.42], [-2.5, 1.69, 11.99], [-5.02, 5.06, 12.69], [1.03, 7.12, 13.32], [-4.04, 3.0, 13.32], [0.37, 8.43, 14.06], [-1.26, 1.69, 14.1], [-1.03, 5.06, 14.7], [-2.54, 3.37, 15.14], [2.54, 6.75, 15.14], [1.03, 8.43, 15.58], [-3.81, 5.06, 16.18], [-0.37, 5.06, 16.22], [-1.03, 6.37, 16.96], [-1.03, 3.74, 16.96], [-0.05, 1.69, 17.59], [-2.59, 5.06, 18.28], [1.51, 7.12, 18.91], [-3.56, 3.0, 18.91], [2.17, 8.43, 19.65], [-1.28, 1.69, 19.69], [-1.51, 5.06, 20.29], [0.0, 10.12, 20.73], [0.0, 6.75, 20.73], [1.51, 8.43, 21.17], [-3.8, 5.06, 21.77], [-2.17, 5.06, 21.81], [-1.51, 6.37, 22.55], [-1.51, 3.74, 22.55], [-2.48, 1.69, 23.18], [-5.02, 5.08, 23.88], [1.04, 7.11, 24.43], [-4.06, 2.98, 24.4], [0.38, 8.42, 25.16], [-1.27, 1.68, 25.25], [-1.11, 5.17, 25.77], [-2.57, 3.48, 26.18], [2.55, 6.68, 26.26], [1.13, 8.42, 26.66], [-3.88, 5.13, 26.97], [-0.43, 5.13, 27.29], [-0.95, 6.52, 28.0], [-1.09, 3.79, 27.93], [-0.32, 1.86, 28.43], [-1.62, 7.78, 52.21], [-1.4, 10.23, 53.01], [-2.5, 10.82, 50.64], [-5.05, 10.05, 50.51], [-3.8, 4.1, 48.35], [-1.26, 10.07, 48.39], [-2.52, 10.85, 46.19], [-7.58, 6.69, 46.19], [-3.78, 4.1, 44.02], [-1.24, 10.07, 44.02], [-2.52, 10.85, 41.84], [-7.58, 6.69, 41.84], [-3.78, 4.1, 39.66], [-1.24, 10.07, 39.66], [-2.52, 10.85, 37.49], [-7.58, 6.69, 37.48], [-3.79, 4.15, 35.32], [-1.24, 10.05, 35.33], [-2.56, 10.69, 33.14], [-7.54, 6.58, 33.19], [-4.13, 4.37, 31.47], [-1.46, 10.37, 30.69], [-6.69, 11.15, 52.21], [3.67, 6.86, 53.01], [2.57, 7.45, 50.64], [0.03, 6.68, 50.51], [-8.87, 7.47, 48.35], [3.81, 6.7, 48.39], [2.56, 7.48, 46.19], [-2.51, 3.32, 46.19], [-8.86, 7.48, 44.02], [3.83, 6.69, 44.02], [2.56, 7.48, 41.84], [-2.51, 3.32, 41.84], [-8.86, 7.48, 39.66], [3.83, 6.69, 39.66], [2.56, 7.48, 37.49], [-2.51, 3.32, 37.48], [-8.83, 7.49, 35.31], [3.87, 6.67, 35.36], [2.61, 7.44, 33.22], [-2.47, 3.31, 33.18], [-9.19, 7.72, 31.53], [3.59, 6.96, 30.86], [-4.16, 4.4, 52.21], [-3.94, 6.86, 53.01], [-5.04, 7.45, 50.64], [-7.58, 6.68, 50.51], [-1.26, 7.47, 48.35], [-3.8, 6.7, 48.39], [-5.05, 7.48, 46.19], [-5.05, 10.07, 46.19], [-1.25, 7.48, 44.02], [-3.78, 6.69, 44.02], [-5.05, 7.48, 41.84], [-5.05, 10.07, 41.84], [-1.25, 7.48, 39.66], [-3.78, 6.69, 39.66], [-5.05, 7.48, 37.49], [-5.05, 10.07, 37.48], [-1.28, 7.46, 35.35], [-3.82, 6.75, 35.28], [-5.05, 7.55, 33.04], [-5.14, 10.15, 32.86], [-1.5, 7.93, 31.59], [-3.71, 6.82, 30.83], [-9.23, 7.78, 52.21], [1.13, 3.49, 53.01], [0.04, 4.08, 50.64], [-2.51, 3.31, 50.51], [-6.34, 10.84, 48.35], [1.27, 3.33, 48.39], [0.02, 4.1, 46.19], [0.03, 6.69, 46.19], [-6.32, 10.85, 44.02], [1.29, 3.32, 44.02], [0.02, 4.1, 41.84], [0.03, 6.69, 41.84], [-6.32, 10.85, 39.66], [1.29, 3.32, 39.66], [0.02, 4.1, 37.49], [0.03, 6.69, 37.48], [-6.28, 10.81, 35.2], [1.3, 3.34, 35.28], [0.1, 4.08, 33.0], [0.07, 6.69, 33.23], [-6.46, 11.12, 30.45], [1.23, 3.41, 30.69]], "relaxed_positions_A": [[-2.78, 11.81, 7.47], [-3.54, 7.06, 7.83], [-3.54, 9.81, 7.83], [-2.96, 8.43, 8.53], [-1.37, 8.43, 8.73], [-6.55, 5.06, 9.17], [-5.13, 10.06, 9.6], [-5.13, 6.8, 9.6], [-3.66, 8.43, 10.05], [-3.8, 11.8, 10.56], [-7.25, 5.06, 10.69], [-6.6, 6.36, 11.42], [-1.53, 10.5, 11.42], [-2.5, 8.43, 11.99], [-5.02, 11.8, 12.69], [-4.04, 7.12, 13.32], [-4.04, 9.75, 13.32], [-4.71, 8.43, 14.06], [-1.26, 8.43, 14.1], [-6.1, 5.06, 14.7], [-2.54, 10.12, 15.14], [-2.54, 6.75, 15.14], [-4.05, 8.43, 15.58], [-3.81, 11.8, 16.18], [-5.44, 5.06, 16.22], [-6.1, 6.37, 16.96], [-1.03, 10.49, 16.96], [-0.05, 8.43, 17.59], [-2.59, 11.8, 18.28], [-3.56, 7.12, 18.91], [-3.56, 9.75, 18.91], [-2.9, 8.43, 19.65], [-1.28, 8.43, 19.69], [-6.58, 5.06, 20.29], [-5.07, 10.12, 20.73], [-5.07, 6.75, 20.73], [-3.56, 8.43, 21.17], [-3.8, 11.8, 21.77], [-7.24, 5.06, 21.81], [-6.58, 6.37, 22.55], [-1.51, 10.49, 22.55], [-2.48, 8.43, 23.18], [-5.03, 11.78, 23.89], [-4.09, 7.16, 24.48], [-4.06, 9.76, 24.48], [-4.74, 8.47, 25.22], [-1.24, 8.44, 25.29], [-6.24, 5.07, 25.79], [-2.55, 10.15, 26.31], [-2.57, 6.78, 26.31], [-4.09, 8.5, 26.75], [-3.81, 11.78, 27.32], [-5.45, 5.07, 27.25], [-6.04, 6.4, 28.01], [-0.85, 10.39, 27.94], [-0.01, 8.4, 28.47], [2.29, 5.06, 7.47], [-8.62, 7.06, 7.83], [1.53, 3.06, 7.83], [-8.04, 8.43, 8.53], [-6.44, 8.43, 8.73], [3.59, 5.06, 9.17], [-0.06, 3.32, 9.6], [-0.06, 0.05, 9.6], [-8.74, 8.43, 10.05], [1.28, 5.06, 10.56], [2.89, 5.06, 10.69], [3.54, 6.36, 11.42], [-6.6, 10.5, 11.42], [-7.57, 8.43, 11.99], [0.05, 5.06, 12.69], [-9.12, 7.12, 13.32], [1.03, 3.0, 13.32], [0.37, 1.69, 14.06], [-6.33, 8.43, 14.1], [-6.1, 11.8, 14.7], [-7.61, 10.12, 15.14], [-7.61, 6.75, 15.14], [1.03, 1.69, 15.58], [1.26, 5.06, 16.18], [-5.44, 11.8, 16.22], [4.04, 6.37, 16.96], [-6.1, 10.49, 16.96], [-5.13, 8.43, 17.59], [2.48, 5.06, 18.28], [-8.64, 7.12, 18.91], [1.51, 3.0, 18.91], [-7.97, 8.43, 19.65], [-6.35, 8.43, 19.69], [3.56, 5.06, 20.29], [0.0, 3.37, 20.73], [0.0, 0.0, 20.73], [-8.63, 8.43, 21.17], [1.28, 5.06, 21.77], [2.9, 5.06, 21.81], [3.56, 6.37, 22.55], [-6.58, 10.49, 22.55], [-7.56, 8.43, 23.18], [0.04, 5.08, 23.85], [-9.14, 7.09, 24.48], [1.01, 2.98, 24.45], [0.35, 1.67, 25.19], [-6.37, 8.47, 25.33], [-6.11, 11.61, 26.04], [2.41, 3.41, 26.26], [-7.67, 6.7, 26.33], [1.04, 1.69, 26.71], [1.19, 5.07, 27.12], [-5.39, 11.86, 27.51], [4.13, 6.52, 27.99], [-5.92, 10.65, 28.63], [-5.28, 8.35, 28.54], [-2.78, 5.06, 7.47], [1.53, 7.06, 7.83], [-3.54, 3.06, 7.83], [2.11, 8.43, 8.53], [-1.37, 1.69, 8.73], [-1.48, 5.06, 9.17], [-0.06, 10.06, 9.6], [-0.06, 6.8, 9.6], [1.41, 8.43, 10.05], [-3.8, 5.06, 10.56], [-2.18, 5.06, 10.69], [-1.53, 6.36, 11.42], [-1.53, 3.75, 11.42], [-2.5, 1.69, 11.99], [-5.02, 5.06, 12.69], [1.03, 7.12, 13.32], [-4.04, 3.0, 13.32], [0.37, 8.43, 14.06], [-1.26, 1.69, 14.1], [-1.03, 5.06, 14.7], [-2.54, 3.37, 15.14], [2.54, 6.75, 15.14], [1.03, 8.43, 15.58], [-3.81, 5.06, 16.18], [-0.37, 5.06, 16.22], [-1.03, 6.37, 16.96], [-1.03, 3.74, 16.96], [-0.05, 1.69, 17.59], [-2.59, 5.06, 18.28], [1.51, 7.12, 18.91], [-3.56, 3.0, 18.91], [2.17, 8.43, 19.65], [-1.28, 1.69, 19.69], [-1.51, 5.06, 20.29], [0.0, 10.12, 20.73], [0.0, 6.75, 20.73], [1.51, 8.43, 21.17], [-3.8, 5.06, 21.77], [-2.17, 5.06, 21.81], [-1.51, 6.37, 22.55], [-1.51, 3.74, 22.55], [-2.48, 1.69, 23.18], [-5.03, 5.07, 23.88], [1.04, 7.11, 24.44], [-4.06, 2.99, 24.41], [0.38, 8.42, 25.17], [-1.26, 1.67, 25.27], [-1.11, 5.17, 25.77], [-2.56, 3.48, 26.17], [2.55, 6.67, 26.25], [1.14, 8.43, 26.66], [-3.87, 5.11, 27.0], [-0.42, 5.13, 27.29], [-0.94, 6.51, 28.01], [-1.09, 3.78, 27.93], [-0.32, 1.86, 28.42], [-1.61, 7.78, 52.21], [-1.39, 10.24, 53.0], [-2.49, 10.83, 50.64], [-5.04, 10.06, 50.51], [-3.79, 4.11, 48.35], [-1.25, 10.08, 48.39], [-2.51, 10.86, 46.19], [-7.57, 6.7, 46.19], [-3.77, 4.11, 44.01], [-1.23, 10.07, 44.01], [-2.51, 10.86, 41.84], [-7.57, 6.7, 41.84], [-3.77, 4.11, 39.66], [-1.23, 10.07, 39.66], [-2.51, 10.86, 37.48], [-7.57, 6.7, 37.48], [-3.78, 4.16, 35.32], [-1.23, 10.06, 35.32], [-2.56, 10.69, 33.13], [-7.54, 6.59, 33.16], [-4.12, 4.37, 31.43], [-1.48, 10.42, 30.66], [-6.68, 11.16, 52.21], [3.68, 6.87, 53.0], [2.58, 7.46, 50.64], [0.04, 6.69, 50.51], [-8.86, 7.48, 48.35], [3.82, 6.71, 48.39], [2.57, 7.48, 46.19], [-2.5, 3.33, 46.19], [-8.85, 7.48, 44.01], [3.84, 6.7, 44.01], [2.57, 7.48, 41.84], [-2.5, 3.33, 41.84], [-8.85, 7.48, 39.66], [3.84, 6.7, 39.66], [2.57, 7.48, 37.48], [-2.5, 3.33, 37.48], [-8.82, 7.5, 35.31], [3.89, 6.67, 35.36], [2.62, 7.45, 33.23], [-2.48, 3.32, 33.17], [-9.2, 7.72, 31.51], [3.56, 6.97, 30.84], [-4.15, 4.41, 52.21], [-3.93, 6.87, 53.0], [-5.03, 7.46, 50.64], [-7.57, 6.69, 50.51], [-1.25, 7.48, 48.35], [-3.79, 6.71, 48.39], [-5.04, 7.48, 46.19], [-5.04, 10.07, 46.19], [-1.24, 7.48, 44.01], [-3.77, 6.7, 44.01], [-5.04, 7.48, 41.84], [-5.04, 10.07, 41.84], [-1.24, 7.48, 39.66], [-3.77, 6.7, 39.66], [-5.04, 7.48, 37.48], [-5.04, 10.07, 37.48], [-1.27, 7.46, 35.35], [-3.82, 6.76, 35.26], [-5.05, 7.57, 33.02], [-5.14, 10.18, 32.84], [-1.51, 7.98, 31.6], [-3.71, 6.84, 30.82], [-9.22, 7.78, 52.21], [1.14, 3.5, 53.0], [0.05, 4.08, 50.64], [-2.5, 3.32, 50.51], [-6.33, 10.85, 48.35], [1.28, 3.33, 48.39], [0.03, 4.11, 46.19], [0.04, 6.7, 46.19], [-6.31, 10.86, 44.01], [1.3, 3.33, 44.01], [0.03, 4.11, 41.84], [0.04, 6.7, 41.84], [-6.31, 10.86, 39.66], [1.3, 3.33, 39.66], [0.03, 4.11, 37.48], [0.04, 6.7, 37.48], [-6.27, 10.82, 35.21], [1.31, 3.36, 35.26], [0.08, 4.1, 33.01], [0.09, 6.72, 33.21], [-6.45, 11.13, 30.44], [1.23, 3.44, 30.68]], "largest_force_eV_per_A": 0.048}, "run_times": ["structure search with the learned potential PET-MAD and D3 (256 atoms): 651 s on 16 vCPUs (AMD EPYC).", "r²SCAN+rVV10 potentials and edges of a bulk crystal in our DFT code, 2 runs (2 to 28 atoms): 4 to 15 s each on 16 vCPUs (AMD EPYC).", "HSE06 band edges of a bulk crystal in our DFT code (28 atoms): 21 s on 60 vCPUs (AMD EPYC).", "HSE06 band edges of a bulk crystal in our DFT code (2 atoms): 8 s on 16 vCPUs (AMD EPYC).", "r²SCAN+rVV10 relaxation of a slab in our DFT code, 3 runs (88 to 256 atoms): 116 to 992 s each on 16 vCPUs (AMD EPYC).", "r²SCAN+rVV10 single point of a slab in our DFT code (256 atoms): 443 s on 60 vCPUs (AMD EPYC).", "r²SCAN+rVV10 single point of a slab in our DFT code, 2 runs (88 to 168 atoms): 77 to 132 s each on 16 vCPUs (AMD EPYC)."]}